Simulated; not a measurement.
{"series": "Core-level shifts of Nb in bulk 2H-WSe₂", "what_changes": "its site, its partner and the charge", "about": "These values are gathered from the members' own records, and the series may have further members that aren't given here. A pair of members is compared in the methods that have both. The methods disagree on it if two put it in opposite orders, each by more than any stated margin, and it's otherwise too close to tell if one is within that margin. Signs are counted likewise. A percentage is null where the mean size is within the margin. Agreement between methods doesn't show that they're right.", "quantities": [{"quantity": "its Nb 3d shift, against the line of Nb_W(-1) in the same crystal, in eV", "methods_and_checks": ["Each is a ΔSCF shift in VASP, with a whole core hole, on r²SCAN's structure in a cell of 120 sites, and is positive for a higher binding energy. A small v is a vacancy. This method missed its lab check: r²SCAN's shifts of hosts' atoms were a mean 56% off those measured for the same bonds at surfaces, at interfaces and in films, mostly too large at charged defects and too small at neutral ones, and its shifts of guests were 89% off. That of Si–H in silicon had the wrong sign, and no metal's line was checked."], "members": [{"member": "N_Se–Nb_W(0)", "note": "The Nb has 1 N at 2.02 Å and 5 Se at 2.58 to 2.62 Å.", "r²SCAN": 0.53, "HSE06": 0.6, "PBEsol": 0.5}, {"member": "Nb_W–H_i(0)", "note": "The Nb has 1 H at 1.98 Å, 6 Se at 2.55 to 2.59 Å and 2 W at 3.27 Å.", "r²SCAN": 0.69, "HSE06": 0.69, "PBEsol": 0.65}, {"member": "Nb_W–O_Se(-1)", "note": "The Nb has 1 O at 2.11 Å and 5 Se at 2.56 to 2.58 Å.", "r²SCAN": 0.27, "HSE06": 0.28, "PBEsol": 0.25}, {"member": "Nb_W–P_Se(0)", "note": "The Nb has 1 P at 2.43 Å and 5 Se at 2.56 to 2.59 Å.", "r²SCAN": 0.17, "PBEsol": 0.17}, {"member": "Nb_W–v_Se(-1)", "note": "The Nb has 5 Se at 2.54 to 2.57 Å and 4 W at 3.11 to 3.27 Å.", "r²SCAN": 0.09, "HSE06": 0.1, "PBEsol": 0.08}], "agreement": {"margin": 0.1, "all methods": {"on_each_member's_sign": {"agree": 4, "disagree": 0, "too_close_to_tell": 1}, "on_each_pair's_order": {"agree": 7, "disagree": 0, "too_close_to_tell": 3}}, "PBEsol against r²SCAN": {"on_each_member's_sign": {"agree": 4, "disagree": 0, "too_close_to_tell": 1}, "on_each_pair's_order": {"agree": 8, "disagree": 0, "too_close_to_tell": 2}, "mean_difference": -0.02, "mean_absolute_difference_as_percent_of_the_mean_size": 5.7, "mean_absolute_difference_in_changes_between_members_as_percent_of_their_mean_size": 6.4}, "HSE06 against r²SCAN": {"on_each_member's_sign": {"agree": 3, "disagree": 0, "too_close_to_tell": 1}, "on_each_pair's_order": {"agree": 5, "disagree": 0, "too_close_to_tell": 1}, "mean_difference": 0.0225, "mean_absolute_difference_as_percent_of_the_mean_size": 5.7, "mean_absolute_difference_in_changes_between_members_as_percent_of_their_mean_size": 10.2}}}]}